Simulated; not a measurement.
{"material": "Fm-3m Ag(111) on I4₁/amd TiO₂(101)", "family": "metals on semiconductors and insulators", "design": {"substrate": "TiO2 I4_1/amd", "film": "Ag", "fit": 1}, "method": "One abrupt interface between two stoichiometric slabs in vacuum, at 0 K, with the film strained to the substrate. Indices are on the axes of each space group's standard setting. Each crystal was relaxed beforehand in r²SCAN+rVV10 in VASP. The learned potential PET-MAD ranked its faces and endings, and with D3 chose the arrangement, and but for magnetic metals and some other magnets set the film's thinning and inner displacements and each slab's far face, which DFT holds as they are. r²SCAN+rVV10 in our DFT code (PAW, 480 eV, dipole correction) relaxed up to 6 Å on each side of the interface, and the same atoms of each slab alone, for up to three pairs of endings. The values are those of the pair with the highest work of separation less the cost of its two cuts, which is the potential's less what the bare slabs gain in DFT. Band edges are those of the unstrained bulk crystals in HSE06, plus any spin–orbit shift from r²SCAN in VASP, lined up by the atoms' potentials in each slab's middle, and followed to the interface along any field there.", "check_against_measurements": {"summary": "The barriers were compared with published measurements on 249 pairs, whatever face was measured and with a pair's two barriers related by its measured gap, and were 0.45 eV off for electrons and 0.53 for holes (root mean square), with the largest misses on wide gaps. Their differences between two substrates under one metal beat predicting none, though for electrons only narrowly without the gaps of over 5 eV, but those between two metals on one substrate didn't: they were 0.44 eV off against 0.38, though 70% of those measured at 0.2 eV or more had the right sign. The works were compared with those of 62 pairs, mostly from liquid drops on ceramics or glass and then raised by 28% (the median by which the solid metals' calculated surface energies exceed their liquids' measured surface tensions), and were 0.76 J/m² too high on average, most of all on nitrides, SiC and diamond, and their differences were worse than predicting none (1.04 against 0.54 J/m²). The dipole is unchecked. Where two metals' barriers were calculated to differ by 0.65 eV or more, the measured difference was typically a third of that, so a ranking of metals is the calculation's, and may not hold in real contacts. The 25 electron barriers that were calculated at 0.6 eV or less, with 1.5 eV or more for holes, were 0.5 eV too low on average. About a fifth of the library was added after this comparison: most of its magnets, ordered alloys and semimetals, every crystal of over 24 atoms, and those with Pr, Nd or a noble gas. Eleven electron barriers with those metals, seven of them Cr's, were then 0.77 eV off, or 0.43 without Cr on BN, which was 2.2 eV too low. Three more were stopped unfinished.", "properties": {"electron barrier": {"bar": "missed, with an error in a change of substrate of 0.63 eV, against a bar of 0.40 and 1.31 for predicting no change", "least_change_taken_as_resolved": "0.65 eV"}, "hole barrier": {"bar": "missed, with an error in a change of substrate of 0.80 eV, against a bar of 0.40 and 1.71 for predicting no change", "least_change_taken_as_resolved": "0.8 eV"}}, "failed": {"a barrier's change between two metals on one substrate": "an error of 0.44 eV, against a bar of 0.40 and 0.38 for predicting no change", "work of separation": "an error in a change of 1.04 J/m², against a bar of 0.45 and 0.54 for predicting no change"}}, "warnings": ["Nothing tests how far the two crystals would react in time, or whether this interface could be grown. Other faces, endings or oxygen contents can give very different values."], "caution": "Some of these results are doubtful; see the notes after them.", "substrate": {"formula": "TiO2", "space_group": "I4_1/amd", "lattice_lengths_A": [3.785, 3.785, 9.516], "face": "(101)", "cells_in_the_ending": 1, "outer_planes_before_relaxing": "O, TiO at 0.8 Å, TiO at 1.5 Å, O at 2.3 Å", "on_the_relaxed_bare_face": "each element's outermost atom lies at a depth of 0.0 Å for O and 0.8 Å for Ti", "hse06_gap_eV": 3.59, "r2scan_rvv10_gap_without_spin_orbit_coupling_eV": 2.48, "spin_orbit_coupling_included": false, "bare_ionisation_energy_eV": 8.53, "bare_electron_affinity_eV": 4.94}, "film": {"formula": "Ag", "space_group": "Fm-3m", "lattice_lengths_A": [4.083, 4.083, 4.083], "face": "(111)", "cells_in_the_ending": 1, "outer_planes_before_relaxing": "Ag, Ag at 2.4 Å", "note": "The lattice lengths are the unstrained crystal's, and the bare levels the strained film's.", "bare_work_function_eV": 4.56}, "fit": "8 cells of Ag(111) on 3 of TiO₂(101), with [3-2-1] along [1-3-1], in 58.2 Å² and 148 atoms; the film is strained by +2.4% and −1.7% in the plane and −0.1% along its normal", "values": {"electron_barrier_eV": 0.15, "hole_barrier_eV": 3.44, "work_of_separation_J_per_m2": 0.7, "shortest_distance_across_A": 2.29, "interface_dipole_eV": -0.53}, "standard_errors": {"electron_barrier_eV": 0.2, "hole_barrier_eV": 0.2, "interface_dipole_eV": 0.2}, "definitions": {"electron_barrier_eV": "The substrate's conduction edge less the Fermi level.", "hole_barrier_eV": "The Fermi level less the substrate's valence edge.", "work_of_separation_J_per_m2": "The energy to part the interface into two relaxed slabs, with the film still strained.", "shortest_distance_across_A": "The shortest distance between an atom of the substrate and one of the film.", "interface_dipole_eV": "How far joining raises the film's levels against the substrate's, from where a common vacuum level puts them.", "standard_errors": "Rough allowances for tied endings, a field in a slab, charge in r²SCAN's bands or a semimetal's gap on the k-mesh. They aren't statistical, and leave out the method's own error."}, "search": ["the learned potential PET-MAD, with D3's dispersion, relaxed 32 placings, and has a work of separation of 0.79 J/m² for this one", "TiO₂ ends, before relaxing and in one cell of its face, in O, TiO at 0.8 Å, TiO at 1.5 Å, O at 2.3 Å"], "other_endings": [], "bonding": "shortest distance across 2.29 Å (Ag–O, the film's atom first); contacts within 1.17 times their covalent radii and 0.7 Å of both atoms' shortest: Ag–O 3.4 per nm² at 2.29–2.30 Å, Ag–Ti 5.2 per nm² at 3.25–3.35 Å", "structure": {"cell_A": [[-5.678, -5.121, 0.0], [5.678, -5.121, 0.0], [0.0, 0.0, 44.8]], "symbols": "O Ti O O Ti O O Ti O O Ti O O Ti O O Ti O O Ti O O Ti O O Ti O O Ti O O Ti O O Ti O O Ti O O Ti O O Ti O O Ti O O Ti O O Ti O O Ti O O Ti O O Ti O O Ti O O Ti O O Ti O O Ti O O Ti O O Ti O O Ti O O Ti O O Ti O O Ti O O Ti O O Ti O O Ti O O Ti O O Ti O Ag Ag Ag Ag Ag Ag Ag Ag Ag Ag Ag Ag Ag Ag Ag Ag Ag Ag Ag Ag Ag Ag Ag Ag Ag Ag Ag Ag Ag Ag Ag Ag Ag Ag Ag Ag Ag Ag Ag Ag", "substrate_atoms": 108, "positions_from_the_learned_potential_A": [[-1.9, -4.17, 6.68], [-1.9, -2.56, 7.54], [-0.0, -2.06, 7.32], [3.78, -5.73, 8.09], [-0.01, -0.23, 8.1], [-1.89, -3.5, 9.05], [-0.0, -0.62, 10.14], [-1.89, -3.98, 10.94], [0.0, -3.58, 11.07], [-1.89, -2.1, 11.62], [-0.0, -1.74, 11.77], [-1.89, -5.01, 12.5], [-0.0, -2.07, 13.67], [-0.0, -0.22, 14.41], [-0.0, -4.98, 14.55], [-1.89, -3.5, 15.14], [-0.0, -3.13, 15.29], [-0.0, -1.29, 16.02], [-0.0, -3.47, 17.19], [-0.0, -1.62, 17.92], [3.79, -6.38, 18.07], [-1.89, -4.9, 18.66], [-0.0, -4.53, 18.8], [-0.0, -2.69, 19.54], [-0.0, -4.87, 20.71], [-0.0, -3.02, 21.44], [-1.89, -2.69, 21.6], [0.0, -1.19, 22.15], [3.78, -5.92, 22.23], [-0.0, -4.15, 23.08], [3.78, -6.4, 24.16], [-0.0, -4.51, 25.02], [-1.9, -4.16, 25.13], [-0.01, -2.7, 25.86], [-1.9, -2.21, 25.67], [3.77, -5.68, 26.52], [1.89, -4.17, 6.68], [1.89, -2.56, 7.54], [-1.89, -7.18, 7.32], [-3.79, -5.73, 8.09], [-1.9, -5.35, 8.1], [1.89, -3.5, 9.05], [-1.89, -5.74, 10.14], [1.9, -3.98, 10.94], [3.79, -3.58, 11.07], [1.89, -2.1, 11.62], [-1.89, -6.86, 11.77], [1.89, -5.01, 12.5], [-1.89, -7.19, 13.67], [-1.89, -5.34, 14.41], [3.79, -4.98, 14.55], [1.89, -3.5, 15.14], [-1.89, -8.26, 15.29], [-1.89, -6.41, 16.02], [3.79, -3.47, 17.19], [-1.89, -6.74, 17.92], [-3.79, -6.38, 18.07], [1.89, -4.9, 18.66], [3.79, -4.53, 18.8], [-1.89, -7.81, 19.54], [3.79, -4.87, 20.71], [-1.89, -8.14, 21.44], [1.89, -2.68, 21.6], [-1.89, -6.31, 22.15], [-3.79, -5.91, 22.24], [3.78, -4.15, 23.08], [-3.79, -6.39, 24.17], [3.78, -4.51, 25.02], [1.89, -4.15, 25.13], [-1.89, -7.82, 25.86], [1.89, -2.21, 25.68], [-3.78, -5.69, 26.56], [-0.0, -9.29, 6.68], [-0.0, -7.68, 7.54], [1.89, -7.18, 7.32], [-0.0, -5.73, 8.09], [1.88, -5.35, 8.1], [-0.0, -8.62, 9.05], [1.89, -5.74, 10.14], [0.0, -9.1, 10.94], [-3.79, -3.58, 11.07], [-0.0, -7.22, 11.62], [1.89, -6.86, 11.77], [-0.0, -10.13, 12.5], [1.89, -7.19, 13.67], [1.89, -5.34, 14.41], [-3.79, -4.98, 14.55], [-0.0, -8.62, 15.14], [1.89, -8.26, 15.29], [1.89, -6.41, 16.02], [-3.79, -3.47, 17.19], [1.89, -6.74, 17.92], [-0.0, -6.38, 18.07], [-0.0, -10.02, 18.66], [-3.79, -4.53, 18.8], [1.89, -7.81, 19.54], [-3.79, -4.87, 20.71], [1.89, -8.14, 21.44], [-0.0, -7.81, 21.6], [1.89, -6.31, 22.15], [-0.01, -5.92, 22.23], [-3.79, -4.15, 23.09], [0.0, -6.4, 24.16], [-3.79, -4.52, 25.04], [0.0, -9.28, 25.13], [1.89, -7.83, 25.89], [0.0, -7.33, 25.67], [0.01, -5.69, 26.52], [1.86, -4.64, 38.12], [1.86, -2.97, 35.76], [3.28, -3.87, 33.43], [1.86, -4.8, 31.1], [1.86, -3.13, 28.83], [0.44, -7.2, 38.12], [0.44, -5.53, 35.76], [1.86, -6.43, 33.43], [0.45, -7.33, 31.09], [0.44, -5.66, 28.77], [4.7, -4.64, 38.12], [-0.98, -8.09, 35.76], [0.44, -8.99, 33.43], [4.71, -4.78, 31.09], [-0.98, -8.23, 28.79], [3.28, -7.2, 38.12], [3.28, -5.53, 35.76], [-0.98, -1.31, 33.43], [-2.4, -2.21, 31.09], [3.28, -5.66, 28.77], [-3.82, -4.64, 38.12], [1.86, -8.09, 35.76], [-2.4, -3.87, 33.43], [-3.81, -4.77, 31.07], [1.87, -8.21, 28.73], [0.44, -2.08, 38.12], [0.44, -0.41, 35.76], [-3.82, -6.43, 33.43], [0.44, -2.2, 31.11], [0.45, -0.55, 28.73], [-0.98, -4.64, 38.12], [-0.98, -2.97, 35.76], [0.44, -3.87, 33.43], [-0.98, -4.78, 31.09], [-0.97, -3.11, 28.79], [-2.4, -7.2, 38.12], [-2.4, -5.53, 35.76], [-0.98, -6.43, 33.43], [-2.39, -7.32, 31.11], [-2.4, -5.67, 28.73]], "relaxed_positions_A": [[-1.9, -4.17, 6.68], [-1.9, -2.56, 7.54], [-0.0, -2.06, 7.32], [3.78, -5.73, 8.09], [-0.01, -0.23, 8.1], [-1.89, -3.5, 9.05], [-0.0, -0.62, 10.14], [-1.89, -3.98, 10.94], [0.0, -3.58, 11.07], [-1.89, -2.1, 11.62], [0.0, -1.74, 11.77], [-1.89, -5.01, 12.5], [0.0, -2.07, 13.67], [0.0, -0.22, 14.41], [0.0, -4.98, 14.55], [-1.89, -3.5, 15.14], [0.0, -3.13, 15.29], [0.0, -1.29, 16.02], [0.0, -3.47, 17.19], [0.0, -1.62, 17.92], [3.79, -6.38, 18.07], [-1.89, -4.9, 18.66], [0.0, -4.53, 18.8], [0.0, -2.69, 19.54], [0.0, -4.87, 20.71], [0.0, -3.02, 21.44], [-1.89, -2.68, 21.59], [-0.0, -1.19, 22.16], [3.78, -5.92, 22.25], [-0.0, -4.15, 23.08], [3.78, -6.39, 24.17], [-0.0, -4.5, 25.02], [-1.9, -4.15, 25.14], [-0.01, -2.69, 25.88], [-1.9, -2.2, 25.7], [3.78, -5.68, 26.53], [1.89, -4.17, 6.68], [1.89, -2.56, 7.54], [-1.89, -7.18, 7.32], [-3.79, -5.73, 8.09], [-1.9, -5.35, 8.1], [1.89, -3.5, 9.05], [-1.89, -5.74, 10.14], [1.9, -3.98, 10.94], [3.79, -3.58, 11.07], [1.89, -2.1, 11.62], [-1.89, -6.86, 11.77], [1.89, -5.01, 12.5], [-1.89, -7.19, 13.67], [-1.89, -5.34, 14.41], [3.79, -4.98, 14.55], [1.89, -3.5, 15.14], [-1.89, -8.26, 15.29], [-1.89, -6.41, 16.02], [3.79, -3.47, 17.19], [-1.89, -6.74, 17.92], [-3.79, -6.38, 18.07], [1.89, -4.9, 18.66], [3.79, -4.53, 18.8], [-1.89, -7.81, 19.54], [3.79, -4.87, 20.71], [-1.89, -8.14, 21.44], [1.89, -2.68, 21.59], [-1.89, -6.31, 22.16], [-3.79, -5.91, 22.26], [3.78, -4.15, 23.08], [-3.79, -6.39, 24.19], [3.78, -4.51, 25.02], [1.89, -4.14, 25.14], [-1.89, -7.82, 25.88], [1.89, -2.2, 25.71], [-3.79, -5.68, 26.57], [-0.0, -9.29, 6.68], [-0.0, -7.68, 7.54], [1.89, -7.18, 7.32], [-0.0, -5.73, 8.09], [1.88, -5.35, 8.1], [-0.0, -8.62, 9.05], [1.89, -5.74, 10.14], [0.0, -9.1, 10.94], [-3.79, -3.58, 11.07], [0.0, -7.22, 11.62], [1.89, -6.86, 11.77], [0.0, -10.13, 12.5], [1.89, -7.19, 13.67], [1.89, -5.34, 14.41], [-3.79, -4.98, 14.55], [0.0, -8.62, 15.14], [1.89, -8.26, 15.29], [1.89, -6.41, 16.02], [-3.79, -3.47, 17.19], [1.89, -6.74, 17.92], [0.0, -6.38, 18.07], [0.0, -10.02, 18.66], [-3.79, -4.53, 18.8], [1.89, -7.81, 19.54], [-3.79, -4.87, 20.71], [1.89, -8.14, 21.44], [-0.0, -7.8, 21.59], [1.89, -6.31, 22.15], [-0.0, -5.92, 22.25], [-3.79, -4.15, 23.09], [0.01, -6.39, 24.17], [-3.79, -4.52, 25.03], [0.0, -9.27, 25.14], [1.89, -7.83, 25.91], [0.0, -7.32, 25.7], [-0.0, -5.68, 26.53], [1.86, -4.6, 38.1], [1.87, -2.94, 35.74], [3.28, -3.83, 33.41], [1.86, -4.78, 31.1], [1.86, -3.12, 28.84], [0.45, -7.16, 38.1], [0.45, -5.5, 35.74], [1.86, -6.39, 33.41], [0.45, -7.32, 31.08], [0.45, -5.66, 28.78], [4.7, -4.6, 38.1], [-0.97, -8.06, 35.74], [0.44, -8.95, 33.41], [4.71, -4.77, 31.09], [-0.97, -8.23, 28.78], [3.28, -7.16, 38.1], [3.28, -5.5, 35.74], [-0.97, -1.27, 33.41], [-2.4, -2.2, 31.08], [3.28, -5.66, 28.77], [-3.81, -4.6, 38.1], [1.87, -8.06, 35.74], [-2.39, -3.83, 33.41], [-3.81, -4.76, 31.08], [1.86, -8.21, 28.72], [0.45, -2.04, 38.1], [0.45, -0.38, 35.74], [-3.81, -6.39, 33.41], [0.44, -2.18, 31.1], [0.44, -0.53, 28.71], [-0.97, -4.6, 38.1], [-0.97, -2.94, 35.74], [0.44, -3.83, 33.41], [-0.98, -4.77, 31.09], [-0.97, -3.11, 28.78], [-2.39, -7.16, 38.1], [-2.39, -5.5, 35.74], [-0.97, -6.39, 33.41], [-2.39, -7.3, 31.1], [-2.39, -5.65, 28.71]], "largest_force_eV_per_A": 0.026}, "notes_on_the_results": {"known_limit": "Against measurements of liquid metals on crystals with a gap, this method's works of separation did worse than predicting no change. They are those of ideal, clean faces, and can be many times the measured ones, above all on diamond, SiC and nitrides. Our DFT code often warns that a k-mesh, which is shifted off Γ, lacks the crystal's symmetry. For 107 bulk crystals with that warning, the HSE06 gaps were within 0.1 eV of VASP's. Its effect on the slabs is untested. ", "warnings": ["The Fermi level has reached r²SCAN's own conduction band, whose carriers hold it back, so the barriers are less sure. The edges are read just behind the relaxed atoms."]}, "run_times": ["structure search with the learned potential PET-MAD and D3 (148 atoms): 231 s on 16 vCPUs (AMD EPYC).", "r²SCAN+rVV10 potentials and edges of a bulk crystal in our DFT code (6 atoms): 7 s on 16 vCPUs (Intel Xeon).", "HSE06 band edges of a bulk crystal in our DFT code (6 atoms): 8 s on 16 vCPUs (AMD EPYC).", "r²SCAN+rVV10 relaxation of a slab in our DFT code, 3 runs (40 to 148 atoms): 18 to 131 s each on 16 vCPUs (AMD EPYC, Intel Xeon).", "r²SCAN+rVV10 single point of a slab in our DFT code, 3 runs (40 to 148 atoms): 37 to 258 s each on 16 vCPUs (AMD EPYC)."]}